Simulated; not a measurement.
{"series": "Wet etching by HF₂⁻, with 3 further water molecules: Ge–GeH₃, with OH or GeH₃ on the centre", "what_changes": "the number of GeH₃ groups on the centre", "about": "These values are gathered from the members' own records, and the series may have further members that aren't given here. A pair of members is compared in the methods that have both. The methods disagree on it if two put it in opposite orders, each by more than any stated margin, and it's otherwise too close to tell if one is within that margin. Signs are counted likewise. A percentage is null where the mean size is within the margin. Agreement between methods doesn't show that they're right.", "quantities": [{"quantity": "the free-energy barrier at 25 °C, in kJ/mol, as the largest rise from the separate reactants, their complex or an intermediate", "methods_and_checks": ["Each cluster is a free molecule, whose name gives the bond that breaks after a dash, or as atoms 1 and 2 of its SMILES, and one step's rate isn't a film's etch rate. The functionals' values are def2-TZVPD single points by PySCF 2.15.1, in SMD water unless another continuum is named, on B3LYP-D4's structures, which a learned potential proposed, and with B3LYP-D4's vibrations. Any CCSD(T) is Psi4 1.11's DLPNO, with MP2's correction to the basis limit and ωB97M-V's solvation. The separate reactants are the cluster alone, and the etchant with its waters, each at 1 mol/L but for water, which is pure. Every method's barrier is along the path whose top is the lowest found by ωB97M-V, though it may start from a minimum beside that path, and every method's highest free energy is on that same path, which needn't be the lowest by the other methods. These calculations missed their check against measurements. ωB97M-V's barriers are 13 kJ/mol (17%) off on average for molecules in water, and order 49 of 53 clearly different pairs rightly, but its differences are about as far off as the measured ones are large. Against films' etch rates it's 27 kJ/mol (30%) off for Si, Ge and their compounds, and 44 (54%) too low for metals' oxides. It orders only 24 of 35 clear pairs of films rightly, and wrongly makes nitride faster than silica in dilute HF, and Ge slower than Si in H₂O₂."], "members": [{"member": "Ge(OH)₃–GeH₃", "note": "Associative.", "ωB97M-V": 145.2, "PBE0-D3(BJ)": 141.9, "r²SCAN-D4": 131.3, "LC-ωPBE-D3(BJ)": 166.6, "ωB97M-V in C-PCM": 127.0}, {"member": "Ge(GeH₃)(OH)₂–GeH₃", "note": "Associative.", "ωB97M-V": 120.8, "PBE0-D3(BJ)": 118.8, "r²SCAN-D4": 108.7, "LC-ωPBE-D3(BJ)": 142.9, "ωB97M-V in C-PCM": 112.6}, {"member": "Ge(GeH₃)₂(OH)–GeH₃", "note": "Direct.", "ωB97M-V": 145.1, "PBE0-D3(BJ)": 139.7, "r²SCAN-D4": 122.6, "LC-ωPBE-D3(BJ)": 157.1, "ωB97M-V in C-PCM": 138.2}, {"member": "Ge(GeH₃)₃–GeH₃", "note": "Direct.", "ωB97M-V": 179.4, "PBE0-D3(BJ)": 182.6, "r²SCAN-D4": 175.5, "LC-ωPBE-D3(BJ)": 199.8, "ωB97M-V in C-PCM": 187.7}], "agreement": {"margin": 4.0, "all methods": {"on_each_member's_sign": {"agree": 4, "disagree": 0}, "on_each_pair's_order": {"agree": 5, "disagree": 1}}, "PBE0-D3(BJ) against ωB97M-V": {"on_each_member's_sign": {"agree": 4, "disagree": 0}, "on_each_pair's_order": {"agree": 5, "disagree": 0, "too_close_to_tell": 1}, "mean_difference": -1.88, "mean_absolute_difference_as_percent_of_the_mean_size": 2.4, "mean_absolute_difference_in_changes_between_members_as_percent_of_their_mean_size": 15.4}, "r²SCAN-D4 against ωB97M-V": {"on_each_member's_sign": {"agree": 4, "disagree": 0}, "on_each_pair's_order": {"agree": 5, "disagree": 0, "too_close_to_tell": 1}, "mean_difference": -13.1, "mean_absolute_difference_as_percent_of_the_mean_size": 8.9, "mean_absolute_difference_in_changes_between_members_as_percent_of_their_mean_size": 32.7}, "LC-ωPBE-D3(BJ) against ωB97M-V": {"on_each_member's_sign": {"agree": 4, "disagree": 0}, "on_each_pair's_order": {"agree": 5, "disagree": 0, "too_close_to_tell": 1}, "mean_difference": 19.0, "mean_absolute_difference_as_percent_of_the_mean_size": 12.9, "mean_absolute_difference_in_changes_between_members_as_percent_of_their_mean_size": 17.8}, "ωB97M-V in C-PCM against ωB97M-V": {"on_each_member's_sign": {"agree": 4, "disagree": 0}, "on_each_pair's_order": {"agree": 5, "disagree": 0, "too_close_to_tell": 1}, "mean_difference": -6.25, "mean_absolute_difference_as_percent_of_the_mean_size": 7.0, "mean_absolute_difference_in_changes_between_members_as_percent_of_their_mean_size": 45.9}}}, {"quantity": "the path's highest free energy above the separate reactants at 25 °C, in kJ/mol", "methods_and_checks": ["Each cluster is a free molecule, whose name gives the bond that breaks after a dash, or as atoms 1 and 2 of its SMILES, and one step's rate isn't a film's etch rate. The functionals' values are def2-TZVPD single points by PySCF 2.15.1, in SMD water unless another continuum is named, on B3LYP-D4's structures, which a learned potential proposed, and with B3LYP-D4's vibrations. Any CCSD(T) is Psi4 1.11's DLPNO, with MP2's correction to the basis limit and ωB97M-V's solvation. The separate reactants are the cluster alone, and the etchant with its waters, each at 1 mol/L but for water, which is pure. Every method's barrier is along the path whose top is the lowest found by ωB97M-V, though it may start from a minimum beside that path, and every method's highest free energy is on that same path, which needn't be the lowest by the other methods. These calculations missed their check against measurements. ωB97M-V's barriers are 13 kJ/mol (17%) off on average for molecules in water, and order 49 of 53 clearly different pairs rightly, but its differences are about as far off as the measured ones are large. Against films' etch rates it's 27 kJ/mol (30%) off for Si, Ge and their compounds, and 44 (54%) too low for metals' oxides. It orders only 24 of 35 clear pairs of films rightly, and wrongly makes nitride faster than silica in dilute HF, and Ge slower than Si in H₂O₂."], "members": [{"member": "Ge(OH)₃–GeH₃", "ωB97M-V": 145.2, "PBE0-D3(BJ)": 141.9, "r²SCAN-D4": 131.3, "LC-ωPBE-D3(BJ)": 166.6, "ωB97M-V in C-PCM": 127.0}, {"member": "Ge(GeH₃)(OH)₂–GeH₃", "ωB97M-V": 120.8, "PBE0-D3(BJ)": 118.8, "r²SCAN-D4": 108.7, "LC-ωPBE-D3(BJ)": 142.9, "ωB97M-V in C-PCM": 112.6}, {"member": "Ge(GeH₃)₂(OH)–GeH₃", "ωB97M-V": 145.1, "PBE0-D3(BJ)": 139.7, "r²SCAN-D4": 122.6, "LC-ωPBE-D3(BJ)": 157.1, "ωB97M-V in C-PCM": 138.2}, {"member": "Ge(GeH₃)₃–GeH₃", "ωB97M-V": 179.4, "PBE0-D3(BJ)": 182.6, "r²SCAN-D4": 175.5, "LC-ωPBE-D3(BJ)": 199.8, "ωB97M-V in C-PCM": 187.7}], "agreement": {"margin": 4.0, "all methods": {"on_each_member's_sign": {"agree": 4, "disagree": 0}, "on_each_pair's_order": {"agree": 5, "disagree": 1}}, "PBE0-D3(BJ) against ωB97M-V": {"on_each_member's_sign": {"agree": 4, "disagree": 0}, "on_each_pair's_order": {"agree": 5, "disagree": 0, "too_close_to_tell": 1}, "mean_difference": -1.88, "mean_absolute_difference_as_percent_of_the_mean_size": 2.4, "mean_absolute_difference_in_changes_between_members_as_percent_of_their_mean_size": 15.4}, "r²SCAN-D4 against ωB97M-V": {"on_each_member's_sign": {"agree": 4, "disagree": 0}, "on_each_pair's_order": {"agree": 5, "disagree": 0, "too_close_to_tell": 1}, "mean_difference": -13.1, "mean_absolute_difference_as_percent_of_the_mean_size": 8.9, "mean_absolute_difference_in_changes_between_members_as_percent_of_their_mean_size": 32.7}, "LC-ωPBE-D3(BJ) against ωB97M-V": {"on_each_member's_sign": {"agree": 4, "disagree": 0}, "on_each_pair's_order": {"agree": 5, "disagree": 0, "too_close_to_tell": 1}, "mean_difference": 19.0, "mean_absolute_difference_as_percent_of_the_mean_size": 12.9, "mean_absolute_difference_in_changes_between_members_as_percent_of_their_mean_size": 17.8}, "ωB97M-V in C-PCM against ωB97M-V": {"on_each_member's_sign": {"agree": 4, "disagree": 0}, "on_each_pair's_order": {"agree": 5, "disagree": 0, "too_close_to_tell": 1}, "mean_difference": -6.25, "mean_absolute_difference_as_percent_of_the_mean_size": 7.0, "mean_absolute_difference_in_changes_between_members_as_percent_of_their_mean_size": 45.9}}}]}